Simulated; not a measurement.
{"formula": "FrAcS2", "space_group": "R-3m", "property": "effective masses", "method": {"name": "r²SCAN+rVV10 without spin–orbit coupling or phonons, as the bare bands' conductivity masses, averaged over each edge's carriers at 300 K", "program": "The DFT code and BoltzTraP2 26.3.1", "known_error": "In our tests against HSE06 with spin–orbit coupling, r²SCAN's mean masses were 8% off for the electrons of 12 semiconductors and 13% off for the holes of nine, which were mostly too light."}, "notes": ["A carrier's mass is the harmonic mean over directions.", "The distance to the next band is the least at one k-point, among the states within 0.1 eV of the edge.", "Spin–orbit coupling on its heavy atoms can change the masses markedly.", "Coordinates of k are in the reciprocal axes of the conventional cell.", "The remaining notes are on the crystal's structure and ground state.", "Nearly all the compounds of Fr from which the hull is built are copies of like elements' compounds, so a missing competing phase is likelier than usual.", "The gap in r²SCAN+rVV10 is typically 20 to 30% too narrow, by our tests."], "values": {"electron_mass_mₑ": 0.53, "electron_masses_by_direction_mₑ": {"in the ab plane": 0.5, "along c": 0.58}, "electron_density_of_states_mass_mₑ": 1.2, "effective_density_of_conduction_states_at_300_K_per_cm3": 3.5e+19, "conduction_bottom_at": "zone-boundary point k = (0, 0.5, 1)", "distance_to_the_next_conduction_band_eV": 2.14, "hole_mass_mₑ": 1.6, "hole_masses_by_direction_mₑ": {"in the ab plane": 1.6, "along c": 1.7}, "hole_density_of_states_mass_mₑ": 5.5, "effective_density_of_valence_states_at_300_K_per_cm3": 3.2e+20, "valence_top_at": "near k = (0.28, 0, 0.97)", "distance_to_the_next_valence_band_eV": 0.0}, "structure": {"cell": {"a": 4.462, "c": 24.674}, "sites": [["Fr", "3a", 0, 0, 0], ["Ac", "3b", 0, 0, 0.5], ["S", "6c", 0, 0, 0.23]], "relaxed_in": "r²SCAN+rVV10", "starting_structure": "a guess, made by putting other elements into another crystal's structure, with its cell estimated from like compounds, by learned potentials and a fit to DFT's volumes"}, "ground_state": {"method": "r²SCAN+rVV10", "program": "dft", "energy_above_hull_meV_per_atom": 0, "magnetic_order": "none"}, "run_times": {"this_property": ["r²SCAN+rVV10 single point with band energies, 5 runs (4 atoms, 64 k-points): from 11 s (bands at 1 k-point) to 25 s (bands at 246 k-points) on 4 vCPUs (Intel Xeon), summing to 96 s.", "r²SCAN+rVV10 single point with band energies, 2 runs (4 atoms, 64 k-points, bands at 320 k-points): 8 to 9 s each on 16 vCPUs (Intel Xeon).", "BoltzTraP2, band interpolation and Boltzmann transport (4 atoms, 4 bands, 609 irreducible k-points): 24 s on 4 vCPUs (Intel Xeon).", "Together these used 13 vCPU-minutes."]}}